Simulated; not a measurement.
{"series": "Wet etching by OH⁻, with 3 further water molecules: SiF₃ bound to another Si through O", "what_changes": "the group that leaves", "about": "These values are gathered from the members' own records, and the series may have further members that aren't given here. A pair of members is compared in the methods that have both. The methods disagree on it if two put it in opposite orders, each by more than any stated margin, and it's otherwise too close to tell if one is within that margin. Signs are counted likewise. A percentage is null where the mean size is within the margin. Agreement between methods doesn't show that they're right.", "quantities": [{"quantity": "the free-energy barrier at 25 °C, in kJ/mol, as the largest rise from the separate reactants, their complex or an intermediate", "methods_and_checks": ["Each cluster is a free molecule, whose name gives the bond that breaks after a dash, or as atoms 1 and 2 of its SMILES, and one step's rate isn't a film's etch rate. The functionals' values are def2-TZVPD single points by PySCF 2.15.1, in SMD water unless another continuum is named, on B3LYP-D4's structures, which a learned potential proposed, and with B3LYP-D4's vibrations. Any CCSD(T) is Psi4 1.11's DLPNO, with MP2's correction to the basis limit and ωB97M-V's solvation. The separate reactants are the cluster alone, and the etchant with its waters, each at 1 mol/L but for water, which is pure. Every method's barrier is along the path whose top is the lowest found by ωB97M-V, though it may start from a minimum beside that path, and every method's highest free energy is on that same path, which needn't be the lowest by the other methods. These calculations missed their check against measurements. ωB97M-V's barriers are 13 kJ/mol (17%) off on average for molecules in water, and order 49 of 53 clearly different pairs rightly, but its differences are about as far off as the measured ones are large. Against films' etch rates it's 27 kJ/mol (30%) off for Si, Ge and their compounds, and 44 (54%) too low for metals' oxides. It orders only 24 of 35 clear pairs of films rightly, and wrongly makes nitride faster than silica in dilute HF, and Ge slower than Si in H₂O₂.", "Water's own path also runs in such a bath, so a barrier above water's doesn't mean that this etchant slows the step."], "members": [{"member": "SiF₃–OSiH₃", "note": "Associative.", "ωB97M-V": 66.0, "PBE0-D3(BJ)": 64.2, "r²SCAN-D4": 54.9, "LC-ωPBE-D3(BJ)": 62.5, "CCSD(T)": 78.1, "ωB97M-V in C-PCM": 65.8}, {"member": "SiF₃–OSi(CH₃)₃", "note": "Associative.", "ωB97M-V": 74.6, "PBE0-D3(BJ)": 73.3, "r²SCAN-D4": 61.7, "LC-ωPBE-D3(BJ)": 71.9, "ωB97M-V in C-PCM": 70.3}, {"member": "SiF₃–OSi(NH₂)₃", "note": "Associative.", "ωB97M-V": 54.2, "PBE0-D3(BJ)": 62.8, "r²SCAN-D4": 53.5, "LC-ωPBE-D3(BJ)": 56.0, "ωB97M-V in C-PCM": 61.7}, {"member": "SiF₃–OSi(OH)₃", "note": "Associative. Its record lists a doubt.", "ωB97M-V": 69.9, "PBE0-D3(BJ)": 68.9, "r²SCAN-D4": 58.2, "LC-ωPBE-D3(BJ)": 64.9, "CCSD(T)": 84.6, "ωB97M-V in C-PCM": 77.0}, {"member": "SiF₃–OSi(OSiH₃)₃", "note": "Associative. Its record lists a doubt.", "ωB97M-V": 69.3, "PBE0-D3(BJ)": 68.7, "r²SCAN-D4": 56.6, "LC-ωPBE-D3(BJ)": 66.6, "ωB97M-V in C-PCM": 75.4}, {"member": "SiF₃–OSi(OH)₂F", "note": "Associative. Its record lists a doubt.", "ωB97M-V": 70.2, "PBE0-D3(BJ)": 69.2, "r²SCAN-D4": 58.8, "LC-ωPBE-D3(BJ)": 65.4, "ωB97M-V in C-PCM": 79.0}, {"member": "SiF₃–OSi(OH)F₂", "note": "Associative.", "ωB97M-V": 61.5, "PBE0-D3(BJ)": 63.1, "r²SCAN-D4": 54.0, "LC-ωPBE-D3(BJ)": 59.0, "ωB97M-V in C-PCM": 63.7}, {"member": "SiF₃–OSiF₃", "note": "Associative.", "ωB97M-V": 48.6, "PBE0-D3(BJ)": 43.7, "r²SCAN-D4": 41.9, "LC-ωPBE-D3(BJ)": 50.8, "ωB97M-V in C-PCM": 45.9}], "agreement": {"margin": 4.0, "all methods": {"on_each_member's_sign": {"agree": 8, "disagree": 0}, "on_each_pair's_order": {"agree": 14, "disagree": 3, "too_close_to_tell": 11}}, "PBE0-D3(BJ) against ωB97M-V": {"on_each_member's_sign": {"agree": 8, "disagree": 0}, "on_each_pair's_order": {"agree": 20, "disagree": 0, "too_close_to_tell": 8}, "mean_difference": -0.05, "mean_absolute_difference_as_percent_of_the_mean_size": 4.0, "mean_absolute_difference_in_changes_between_members_as_percent_of_their_mean_size": 39.1}, "r²SCAN-D4 against ωB97M-V": {"on_each_member's_sign": {"agree": 8, "disagree": 0}, "on_each_pair's_order": {"agree": 15, "disagree": 0, "too_close_to_tell": 13}, "mean_difference": -9.34, "mean_absolute_difference_as_percent_of_the_mean_size": 14.5, "mean_absolute_difference_in_changes_between_members_as_percent_of_their_mean_size": 44.2}, "LC-ωPBE-D3(BJ) against ωB97M-V": {"on_each_member's_sign": {"agree": 8, "disagree": 0}, "on_each_pair's_order": {"agree": 20, "disagree": 0, "too_close_to_tell": 8}, "mean_difference": -2.15, "mean_absolute_difference_as_percent_of_the_mean_size": 4.9, "mean_absolute_difference_in_changes_between_members_as_percent_of_their_mean_size": 29.7}, "ωB97M-V in C-PCM against ωB97M-V": {"on_each_member's_sign": {"agree": 8, "disagree": 0}, "on_each_pair's_order": {"agree": 18, "disagree": 3, "too_close_to_tell": 7}, "mean_difference": 3.06, "mean_absolute_difference_as_percent_of_the_mean_size": 7.6, "mean_absolute_difference_in_changes_between_members_as_percent_of_their_mean_size": 58.0}, "CCSD(T) against ωB97M-V": {"on_each_member's_sign": {"agree": 2, "disagree": 0}, "on_each_pair's_order": {"agree": 0, "disagree": 0, "too_close_to_tell": 1}, "mean_difference": 13.4, "mean_absolute_difference_as_percent_of_the_mean_size": 19.7, "mean_absolute_difference_in_changes_between_members_as_percent_of_their_mean_size": null}}}, {"quantity": "the path's highest free energy above the separate reactants at 25 °C, in kJ/mol", "methods_and_checks": ["Each cluster is a free molecule, whose name gives the bond that breaks after a dash, or as atoms 1 and 2 of its SMILES, and one step's rate isn't a film's etch rate. The functionals' values are def2-TZVPD single points by PySCF 2.15.1, in SMD water unless another continuum is named, on B3LYP-D4's structures, which a learned potential proposed, and with B3LYP-D4's vibrations. Any CCSD(T) is Psi4 1.11's DLPNO, with MP2's correction to the basis limit and ωB97M-V's solvation. The separate reactants are the cluster alone, and the etchant with its waters, each at 1 mol/L but for water, which is pure. Every method's barrier is along the path whose top is the lowest found by ωB97M-V, though it may start from a minimum beside that path, and every method's highest free energy is on that same path, which needn't be the lowest by the other methods. These calculations missed their check against measurements. ωB97M-V's barriers are 13 kJ/mol (17%) off on average for molecules in water, and order 49 of 53 clearly different pairs rightly, but its differences are about as far off as the measured ones are large. Against films' etch rates it's 27 kJ/mol (30%) off for Si, Ge and their compounds, and 44 (54%) too low for metals' oxides. It orders only 24 of 35 clear pairs of films rightly, and wrongly makes nitride faster than silica in dilute HF, and Ge slower than Si in H₂O₂.", "Water's own path also runs in such a bath, so a barrier above water's doesn't mean that this etchant slows the step."], "members": [{"member": "SiF₃–OSiH₃", "ωB97M-V": 32.9, "PBE0-D3(BJ)": 36.5, "r²SCAN-D4": 30.0, "LC-ωPBE-D3(BJ)": 36.6, "CCSD(T)": 36.2, "ωB97M-V in C-PCM": 40.0}, {"member": "SiF₃–OSi(CH₃)₃", "ωB97M-V": 34.9, "PBE0-D3(BJ)": 37.2, "r²SCAN-D4": 32.2, "LC-ωPBE-D3(BJ)": 37.9, "ωB97M-V in C-PCM": 44.3}, {"member": "SiF₃–OSi(NH₂)₃", "ωB97M-V": 39.1, "PBE0-D3(BJ)": 39.9, "r²SCAN-D4": 34.1, "LC-ωPBE-D3(BJ)": 44.4, "ωB97M-V in C-PCM": 41.4}, {"member": "SiF₃–OSi(OH)₃", "ωB97M-V": -19.4, "PBE0-D3(BJ)": -14.4, "r²SCAN-D4": -21.7, "LC-ωPBE-D3(BJ)": -13.8, "CCSD(T)": 1.2, "ωB97M-V in C-PCM": -17.0}, {"member": "SiF₃–OSi(OSiH₃)₃", "ωB97M-V": 34.7, "PBE0-D3(BJ)": 37.7, "r²SCAN-D4": 31.5, "LC-ωPBE-D3(BJ)": 38.6, "ωB97M-V in C-PCM": 41.0}, {"member": "SiF₃–OSi(OH)₂F", "ωB97M-V": -27.9, "PBE0-D3(BJ)": -21.9, "r²SCAN-D4": -30.6, "LC-ωPBE-D3(BJ)": -18.8, "ωB97M-V in C-PCM": -25.1}, {"member": "SiF₃–OSi(OH)F₂", "ωB97M-V": -41.4, "PBE0-D3(BJ)": -34.7, "r²SCAN-D4": -41.6, "LC-ωPBE-D3(BJ)": -35.0, "ωB97M-V in C-PCM": -42.8}, {"member": "SiF₃–OSiF₃", "ωB97M-V": 32.3, "PBE0-D3(BJ)": 38.1, "r²SCAN-D4": 28.4, "LC-ωPBE-D3(BJ)": 38.2, "ωB97M-V in C-PCM": 39.8}], "agreement": {"margin": 4.0, "all methods": {"on_each_member's_sign": {"agree": 7, "disagree": 0, "too_close_to_tell": 1}, "on_each_pair's_order": {"agree": 18, "disagree": 0, "too_close_to_tell": 10}}, "PBE0-D3(BJ) against ωB97M-V": {"on_each_member's_sign": {"agree": 8, "disagree": 0}, "on_each_pair's_order": {"agree": 18, "disagree": 0, "too_close_to_tell": 10}, "mean_difference": 4.15, "mean_absolute_difference_as_percent_of_the_mean_size": 12.6, "mean_absolute_difference_in_changes_between_members_as_percent_of_their_mean_size": 6.7}, "r²SCAN-D4 against ωB97M-V": {"on_each_member's_sign": {"agree": 8, "disagree": 0}, "on_each_pair's_order": {"agree": 20, "disagree": 0, "too_close_to_tell": 8}, "mean_difference": -2.86, "mean_absolute_difference_as_percent_of_the_mean_size": 8.7, "mean_absolute_difference_in_changes_between_members_as_percent_of_their_mean_size": 4.2}, "LC-ωPBE-D3(BJ) against ωB97M-V": {"on_each_member's_sign": {"agree": 8, "disagree": 0}, "on_each_pair's_order": {"agree": 22, "disagree": 0, "too_close_to_tell": 6}, "mean_difference": 5.36, "mean_absolute_difference_as_percent_of_the_mean_size": 16.3, "mean_absolute_difference_in_changes_between_members_as_percent_of_their_mean_size": 6.0}, "ωB97M-V in C-PCM against ωB97M-V": {"on_each_member's_sign": {"agree": 8, "disagree": 0}, "on_each_pair's_order": {"agree": 18, "disagree": 0, "too_close_to_tell": 10}, "mean_difference": 4.55, "mean_absolute_difference_as_percent_of_the_mean_size": 14.9, "mean_absolute_difference_in_changes_between_members_as_percent_of_their_mean_size": 11.5}, "CCSD(T) against ωB97M-V": {"on_each_member's_sign": {"agree": 1, "disagree": 0, "too_close_to_tell": 1}, "on_each_pair's_order": {"agree": 1, "disagree": 0}, "mean_difference": 12.0, "mean_absolute_difference_as_percent_of_the_mean_size": 45.7, "mean_absolute_difference_in_changes_between_members_as_percent_of_their_mean_size": 33.1}}}]}